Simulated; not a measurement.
{"series": "Diffusion of Mg along interfaces of Mo (bcc)", "what_changes": "the liner or cap", "about": "These values are gathered from the members' own records, and the series may have further members that aren't given here. A pair of members is compared in the methods that have both. The methods disagree on it if two put it in opposite orders, each by more than any stated margin, and it's otherwise too close to tell if one is within that margin. Signs are counted likewise. A percentage is null where the mean size is within the margin. Agreement between methods doesn't show that they're right.", "quantities": [{"quantity": "activation energy in the easiest direction, in eV", "methods_and_checks": ["r²SCAN forms and saddles in the DFT code, from a learned potential's search, with the other methods as single points on those structures, scaled to their own lattices. They're at 0 K, with one defect in a small periodic cell. Each activation energy counts from the lowest state in its own cell, so an interface that binds the mover can have a higher one than the crystal and still carry more. H, B, C, N and O were made to travel only as interstitials. Guests weren't tried inside the liner or cap. This sort missed its lab check, of activation energies along wires' interfaces. Differences between liners or caps were off by 0.39 eV, or 128% of their measured size. Real liners and caps are often amorphous, and ours are crystals."], "members": [{"member": "coincidence interface of Mo(001) with TiN(001)", "r²SCAN": 2.25, "PBEsol": 2.37, "RPBE": 2.05}, {"member": "coincidence interface of Mo(110) with Si-terminated 3C-SiC(111)", "r²SCAN": 2.89, "PBEsol": 2.92, "RPBE": 2.71}, {"member": "coincidence interface of Mo(110) with Ta-terminated WC-type TaN(0001)", "r²SCAN": 4.45, "PBEsol": 4.39, "RPBE": 4.11}, {"member": "coincidence interface of Mo(110) with Ti-terminated TiN(111)", "r²SCAN": 4.17, "PBEsol": 4.05, "RPBE": 3.74}], "agreement": {"margin": 0.05, "all methods": {"on_each_member's_sign": {"agree": 4, "disagree": 0}, "on_each_pair's_order": {"agree": 6, "disagree": 0}}, "PBEsol against r²SCAN": {"on_each_member's_sign": {"agree": 4, "disagree": 0}, "on_each_pair's_order": {"agree": 6, "disagree": 0}, "mean_difference": -0.0075, "mean_absolute_difference_as_percent_of_the_mean_size": 2.4, "mean_absolute_difference_in_changes_between_members_as_percent_of_their_mean_size": 10.3}, "RPBE against r²SCAN": {"on_each_member's_sign": {"agree": 4, "disagree": 0}, "on_each_pair's_order": {"agree": 6, "disagree": 0}, "mean_difference": -0.287, "mean_absolute_difference_as_percent_of_the_mean_size": 8.4, "mean_absolute_difference_in_changes_between_members_as_percent_of_their_mean_size": 11.3}}}, {"quantity": "segregation energy of the lowest state, in eV (negative where it's bound)", "methods_and_checks": ["r²SCAN forms and saddles in the DFT code, from a learned potential's search, with the other methods as single points on those structures, scaled to their own lattices. They're at 0 K, with one defect in a small periodic cell. Each activation energy counts from the lowest state in its own cell, so an interface that binds the mover can have a higher one than the crystal and still carry more. H, B, C, N and O were made to travel only as interstitials. Guests weren't tried inside the liner or cap. This sort missed its lab check, of activation energies along wires' interfaces. Differences between liners or caps were off by 0.39 eV, or 128% of their measured size. Real liners and caps are often amorphous, and ours are crystals."], "members": [{"member": "coincidence interface of Mo(001) with TiN(001)", "r²SCAN": -0.78, "PBEsol": -0.81, "RPBE": -0.74}, {"member": "coincidence interface of Mo(110) with Si-terminated 3C-SiC(111)", "r²SCAN": -0.69, "PBEsol": -0.57, "RPBE": -0.6}, {"member": "coincidence interface of Mo(110) with Ta-terminated WC-type TaN(0001)", "r²SCAN": -0.08, "PBEsol": -0.02, "RPBE": -0.04}, {"member": "coincidence interface of Mo(110) with Ti-terminated TiN(111)", "r²SCAN": -0.04, "PBEsol": -0.01, "RPBE": -0.02}], "agreement": {"margin": 0.05, "all methods": {"on_each_member's_sign": {"agree": 2, "disagree": 0, "too_close_to_tell": 2}, "on_each_pair's_order": {"agree": 5, "disagree": 0, "too_close_to_tell": 1}}, "PBEsol against r²SCAN": {"on_each_member's_sign": {"agree": 2, "disagree": 0, "too_close_to_tell": 2}, "on_each_pair's_order": {"agree": 5, "disagree": 0, "too_close_to_tell": 1}, "mean_difference": 0.045, "mean_absolute_difference_as_percent_of_the_mean_size": 15.1, "mean_absolute_difference_in_changes_between_members_as_percent_of_their_mean_size": 17.0}, "RPBE against r²SCAN": {"on_each_member's_sign": {"agree": 2, "disagree": 0, "too_close_to_tell": 2}, "on_each_pair's_order": {"agree": 5, "disagree": 0, "too_close_to_tell": 1}, "mean_difference": 0.0475, "mean_absolute_difference_as_percent_of_the_mean_size": 11.9, "mean_absolute_difference_in_changes_between_members_as_percent_of_their_mean_size": 7.4}}}, {"quantity": "activation energy in the easiest direction less the perfect crystal's, in eV", "methods_and_checks": ["r²SCAN forms and saddles in the DFT code, from a learned potential's search, with the other methods as single points on those structures, scaled to their own lattices. They're at 0 K, with one defect in a small periodic cell. Each activation energy counts from the lowest state in its own cell, so an interface that binds the mover can have a higher one than the crystal and still carry more. H, B, C, N and O were made to travel only as interstitials. Guests weren't tried inside the liner or cap. This sort missed its lab check, of activation energies along wires' interfaces. Differences between liners or caps were off by 0.39 eV, or 128% of their measured size. Real liners and caps are often amorphous, and ours are crystals."], "members": [{"member": "coincidence interface of Mo(001) with TiN(001)", "r²SCAN": -2.06, "PBEsol": -1.78, "RPBE": -1.81}, {"member": "coincidence interface of Mo(110) with Si-terminated 3C-SiC(111)", "r²SCAN": -1.42, "PBEsol": -1.23, "RPBE": -1.16}, {"member": "coincidence interface of Mo(110) with Ta-terminated WC-type TaN(0001)", "r²SCAN": 0.14, "PBEsol": 0.24, "RPBE": 0.25}, {"member": "coincidence interface of Mo(110) with Ti-terminated TiN(111)", "r²SCAN": -0.15, "PBEsol": -0.1, "RPBE": -0.12}], "agreement": {"margin": 0.05, "all methods": {"on_each_member's_sign": {"agree": 4, "disagree": 0}, "on_each_pair's_order": {"agree": 6, "disagree": 0}}, "PBEsol against r²SCAN": {"on_each_member's_sign": {"agree": 4, "disagree": 0}, "on_each_pair's_order": {"agree": 6, "disagree": 0}, "mean_difference": 0.155, "mean_absolute_difference_as_percent_of_the_mean_size": 16.4, "mean_absolute_difference_in_changes_between_members_as_percent_of_their_mean_size": 9.9}, "RPBE against r²SCAN": {"on_each_member's_sign": {"agree": 4, "disagree": 0}, "on_each_pair's_order": {"agree": 6, "disagree": 0}, "mean_difference": 0.163, "mean_absolute_difference_as_percent_of_the_mean_size": 17.2, "mean_absolute_difference_in_changes_between_members_as_percent_of_their_mean_size": 10.5}}}, {"quantity": "activation energy of that mover's dilute flux in the easiest direction less the perfect crystal's, in eV (with the segregation energy counted)", "methods_and_checks": ["r²SCAN forms and saddles in the DFT code, from a learned potential's search, with the other methods as single points on those structures, scaled to their own lattices. They're at 0 K, with one defect in a small periodic cell. Each activation energy counts from the lowest state in its own cell, so an interface that binds the mover can have a higher one than the crystal and still carry more. H, B, C, N and O were made to travel only as interstitials. Guests weren't tried inside the liner or cap. This sort missed its lab check, of activation energies along wires' interfaces. Differences between liners or caps were off by 0.39 eV, or 128% of their measured size. Real liners and caps are often amorphous, and ours are crystals."], "members": [{"member": "coincidence interface of Mo(001) with TiN(001)", "r²SCAN": -2.84, "PBEsol": -2.59, "RPBE": -2.55}, {"member": "coincidence interface of Mo(110) with Si-terminated 3C-SiC(111)", "r²SCAN": -2.12, "PBEsol": -1.8, "RPBE": -1.75}, {"member": "coincidence interface of Mo(110) with Ta-terminated WC-type TaN(0001)", "r²SCAN": 0.05, "PBEsol": 0.22, "RPBE": 0.21}, {"member": "coincidence interface of Mo(110) with Ti-terminated TiN(111)", "r²SCAN": -0.18, "PBEsol": -0.11, "RPBE": -0.14}], "agreement": {"margin": 0.05, "all methods": {"on_each_member's_sign": {"agree": 3, "disagree": 0, "too_close_to_tell": 1}, "on_each_pair's_order": {"agree": 6, "disagree": 0}}, "PBEsol against r²SCAN": {"on_each_member's_sign": {"agree": 3, "disagree": 0, "too_close_to_tell": 1}, "on_each_pair's_order": {"agree": 6, "disagree": 0}, "mean_difference": 0.203, "mean_absolute_difference_as_percent_of_the_mean_size": 15.6, "mean_absolute_difference_in_changes_between_members_as_percent_of_their_mean_size": 7.8}, "RPBE against r²SCAN": {"on_each_member's_sign": {"agree": 3, "disagree": 0, "too_close_to_tell": 1}, "on_each_pair's_order": {"agree": 6, "disagree": 0}, "mean_difference": 0.215, "mean_absolute_difference_as_percent_of_the_mean_size": 16.6, "mean_absolute_difference_in_changes_between_members_as_percent_of_their_mean_size": 10.6}}}]}